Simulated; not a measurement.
{"formula": "BiRh3O6", "space_group": "Cmmm", "property": "plasma frequency and Fermi velocity", "method": {"name": "r²SCAN", "program": "The DFT code and BoltzTraP2 26.3.1", "known_error": "In our tests on 28 metals, its plasma frequencies missed the measured ones by 13% in the median and were mostly too high, most of all in the magnets Fe and FeSn, at 1.7 and 2.6 times the measured."}, "notes": ["BoltzTraP2 interpolated the bands from 784 irreducible k-points. The sums over the Fermi surface are at 300 K, without spin–orbit coupling. The plasma frequency is Drude's, unscreened. All electrons are taken to have one mean free path λ, which isn't calculated. Correlations that make electrons heavier are left out."], "values": {"plasma_frequency_eV": 2.58, "rms_fermi_velocity_1e5_m_per_s": 2.67, "resistivity_times_mean_free_path_1e-16_ohm_m2": 21.6, "lowest_plasma_frequency_eV": 1.72, "highest_plasma_frequency_eV": 3.03, "resistivity_times_mean_free_path_along_best_axis_1e-16_ohm_m2": 14.7, "resistivity_times_mean_free_path_along_worst_axis_1e-16_ohm_m2": 40.5}, "structure": {"cell": {"a": 7.198, "b": 10.195, "c": 3.208}, "sites": [["Bi", "2a", 0, 0, 0], ["Rh", "2b", 0.5, 0, 0], ["Rh", "4f", 0.25, 0.25, 0.5], ["O", "4j", 0, 0.1657, 0.5], ["O", "8p", 0.2025, 0.3699, 0]], "relaxed_in": "r²SCAN", "starting_structure": "a guess, made by putting other elements into another crystal's structure, and relaxing or resizing it with learned potentials"}, "ground_state": {"method": "r²SCAN", "program": "dft", "energy_above_hull_meV_per_atom": 3, "magnetic_order": "none"}, "notes_on_the_results": {"notes": ["The plasma frequency is 3.03 eV along c, 2.81 along a and 1.72 along b, with a root mean square of 2.58. On their own k-mesh, these sums have 0.42 states per eV and atom at the Fermi level.", "The resistivity times λ is 14.7 × 10⁻¹⁶ Ω m² along a, 21.7 along c and 40.5 along b, with a harmonic mean of 21.6."]}, "run_times": {"this_property": ["r²SCAN single point with band energies (10 atoms, 384 k-points, bands at 120 k-points): 18 s on 4 vCPUs (AMD EPYC).", "r²SCAN single point with band energies, 4 runs (10 atoms, 384 k-points): from 10 s (bands at 275 k-points) to 21 s (bands at 784 k-points) on 16 vCPUs (AMD EPYC), summing to 53 s.", "BoltzTraP2, band interpolation and Boltzmann transport, 3 runs (10 atoms, 2 bands): from 3 s (120 irreducible k-points) to 5 s (784 irreducible k-points) on 4 vCPUs (AMD EPYC), summing to 11 s.", "Together these used 16 vCPU-minutes."]}}